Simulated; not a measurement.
{"series": "Interstitials diffusing along the coincidence interface of RuAl(110) with N-terminated TiN(111)", "what_changes": "the moving element", "about": "These values are gathered from the members' own records, and the series may have further members that aren't given here. A pair of members is compared in the methods that have both. The methods disagree on it if two put it in opposite orders, each by more than any stated margin, and it's otherwise too close to tell if one is within that margin. Signs are counted likewise. A percentage is null where the mean size is within the margin. Agreement between methods doesn't show that they're right.", "quantities": [{"quantity": "migration barrier in the easiest direction, in eV", "methods_and_checks": ["r²SCAN forms and saddles in the DFT code, from a learned potential's search, with the other methods as single points on those structures, scaled to their own lattices. They're at 0 K, with one defect in a small periodic cell. Each migration barrier counts from the lowest state in its own cell, so an interface that binds the mover can have a higher one than the crystal and still carry more. A migration barrier leaves out the cost of forming the defect. Antisites weren't sought beside a guest, while one of the host's own defects stands for any small group that was found with that atom less or more. Guests weren't tried inside the liner or cap. This sort missed its lab check, of activation energies along wires' interfaces. Differences between liners or caps were off by 0.39 eV, or 128% of their measured size. Real liners and caps are often amorphous, and ours are crystals."], "members": [{"member": "H as an interstitial", "r²SCAN": 0.5, "PBEsol": 0.44, "RPBE": 0.48}, {"member": "B as an interstitial", "r²SCAN": 1.82, "PBEsol": 1.99, "RPBE": 1.7}, {"member": "C as an interstitial", "r²SCAN": 1.85, "PBEsol": 1.81, "RPBE": 1.78}, {"member": "N as an interstitial", "r²SCAN": 1.93, "PBEsol": 1.87, "RPBE": 1.62}, {"member": "O as an interstitial", "note": "For O as an interstitial, at the interface: the host can rebuild around it into a structure that is 0.11 eV lower in r²SCAN, at the relaxations' settings. That was set aside, so its forms here are only metastable, and a route through rebuilt ones might have a lower top.", "r²SCAN": 1.75, "PBEsol": 1.41, "RPBE": 1.52}, {"member": "F as an interstitial", "note": "For F as an interstitial, at the interface: the host can rebuild around it into a structure that is 1.37 eV lower in r²SCAN, at the relaxations' settings. That was set aside, so its forms here are only metastable, and a route through rebuilt ones might have a lower top. For F as an interstitial, at the interface: its lowest form also has Ru of the clean cell over 0.7 Å from any site, as when the guest pushes an atom aside or takes its place, or the other material flexes.", "r²SCAN": 1.4, "PBEsol": 1.44, "RPBE": 1.35}, {"member": "the Al interstitial", "note": "In the perfect crystal its lowest form is Al on Ru and what that has displaced, which in r²SCAN is 0.44 eV under the lowest listed one with no antisite.", "r²SCAN": 1.84, "PBEsol": 1.77, "RPBE": 1.69}, {"member": "the Ru interstitial", "note": "For the Ru interstitial, at the interface: the host can rebuild around it into a structure that is 0.10 eV lower in r²SCAN, at the relaxations' settings. That was set aside, so its forms here are only metastable, and a route through rebuilt ones might have a lower top.", "r²SCAN": 1.5, "PBEsol": 1.34, "RPBE": 1.37}], "agreement": {"margin": 0.05, "all methods": {"on_each_member's_sign": {"agree": 8, "disagree": 0}, "on_each_pair's_order": {"agree": 20, "disagree": 5, "too_close_to_tell": 3}}, "PBEsol against r²SCAN": {"on_each_member's_sign": {"agree": 8, "disagree": 0}, "on_each_pair's_order": {"agree": 22, "disagree": 2, "too_close_to_tell": 4}, "mean_difference": -0.065, "mean_absolute_difference_as_percent_of_the_mean_size": 7.5, "mean_absolute_difference_in_changes_between_members_as_percent_of_their_mean_size": 34.9}, "RPBE against r²SCAN": {"on_each_member's_sign": {"agree": 8, "disagree": 0}, "on_each_pair's_order": {"agree": 21, "disagree": 3, "too_close_to_tell": 4}, "mean_difference": -0.135, "mean_absolute_difference_as_percent_of_the_mean_size": 8.6, "mean_absolute_difference_in_changes_between_members_as_percent_of_their_mean_size": 23.8}}}, {"quantity": "segregation energy of the lowest state, in eV (negative where it's bound)", "methods_and_checks": [{"for": ["H as an interstitial", "B as an interstitial", "C as an interstitial", "N as an interstitial", "O as an interstitial", "F as an interstitial", "the Ru interstitial"], "about": "r²SCAN forms and saddles in the DFT code, from a learned potential's search, with the other methods as single points on those structures, scaled to their own lattices. They're at 0 K, with one defect in a small periodic cell. Each migration barrier counts from the lowest state in its own cell, so an interface that binds the mover can have a higher one than the crystal and still carry more. A migration barrier leaves out the cost of forming the defect. Antisites weren't sought beside a guest, while one of the host's own defects stands for any small group that was found with that atom less or more. Guests weren't tried inside the liner or cap. This sort missed its lab check, of activation energies along wires' interfaces. Differences between liners or caps were off by 0.39 eV, or 128% of their measured size. Real liners and caps are often amorphous, and ours are crystals."}, {"for": ["the Al interstitial"], "about": "r²SCAN forms and saddles in the DFT code, from a learned potential's search, with the other methods as single points on those structures, scaled to their own lattices. They're at 0 K, with one defect in a small periodic cell. Each migration barrier counts from the lowest state in its own cell, so an interface that binds the mover can have a higher one than the crystal and still carry more. A migration barrier leaves out the cost of forming the defect. Antisites weren't sought beside a guest, while one of the host's own defects stands for any small group that was found with that atom less or more. Guests weren't tried inside the liner or cap. This sort missed its lab check, of activation energies along wires' interfaces. Differences between liners or caps were off by 0.39 eV, or 128% of their measured size. Real liners and caps are often amorphous, and ours are crystals. The perfect crystal's energy, from which a segregation energy counts, is corrected to a cell of 432 sites, by r²SCAN's change there, in every method. "}], "members": [{"member": "H as an interstitial", "r²SCAN": -0.26, "PBEsol": -0.24, "RPBE": -0.24}, {"member": "B as an interstitial", "r²SCAN": -0.81, "PBEsol": -1.23, "RPBE": -0.88}, {"member": "C as an interstitial", "r²SCAN": -0.27, "PBEsol": -0.33, "RPBE": -0.29}, {"member": "N as an interstitial", "r²SCAN": -0.19, "PBEsol": -0.25, "RPBE": -0.2}, {"member": "O as an interstitial", "note": "For O as an interstitial, at the interface: the host can rebuild around it into a structure that is 0.11 eV lower in r²SCAN, at the relaxations' settings. That was set aside, so its forms here are only metastable, and a route through rebuilt ones might have a lower top. ", "r²SCAN": -0.61, "PBEsol": -0.55, "RPBE": -0.64}, {"member": "F as an interstitial", "note": "For F as an interstitial, at the interface: the host can rebuild around it into a structure that is 1.37 eV lower in r²SCAN, at the relaxations' settings. That was set aside, so its forms here are only metastable, and a route through rebuilt ones might have a lower top. For F as an interstitial, at the interface: its lowest form also has Ru of the clean cell over 0.7 Å from any site, as when the guest pushes an atom aside or takes its place, or the other material flexes.", "r²SCAN": -1.71, "PBEsol": -1.89, "RPBE": -1.69}, {"member": "the Al interstitial", "note": "In the perfect crystal its lowest form is Al on Ru and what that has displaced, which in r²SCAN is 0.44 eV under the lowest listed one with no antisite. For the Al interstitial, in the perfect crystal: its lowest form has an atom on another element's site, and might come apart. For the Al interstitial, in the perfect crystal: its route in any direction passes a form with an atom on another element's site, and such routes weren't sought systematically.", "r²SCAN": -2.54, "PBEsol": -3.05, "RPBE": -2.67}, {"member": "the Ru interstitial", "note": "For the Ru interstitial, at the interface: the host can rebuild around it into a structure that is 0.10 eV lower in r²SCAN, at the relaxations' settings. That was set aside, so its forms here are only metastable, and a route through rebuilt ones might have a lower top.", "r²SCAN": -1.22, "PBEsol": -1.86, "RPBE": -1.45}], "agreement": {"margin": 0.05, "all methods": {"on_each_member's_sign": {"agree": 8, "disagree": 0}, "on_each_pair's_order": {"agree": 25, "disagree": 0, "too_close_to_tell": 3}}, "PBEsol against r²SCAN": {"on_each_member's_sign": {"agree": 8, "disagree": 0}, "on_each_pair's_order": {"agree": 25, "disagree": 0, "too_close_to_tell": 3}, "mean_difference": -0.224, "mean_absolute_difference_as_percent_of_the_mean_size": 25.6, "mean_absolute_difference_in_changes_between_members_as_percent_of_their_mean_size": 32.7}, "RPBE against r²SCAN": {"on_each_member's_sign": {"agree": 8, "disagree": 0}, "on_each_pair's_order": {"agree": 26, "disagree": 0, "too_close_to_tell": 2}, "mean_difference": -0.0562, "mean_absolute_difference_as_percent_of_the_mean_size": 7.0, "mean_absolute_difference_in_changes_between_members_as_percent_of_their_mean_size": 10.1}}}, {"quantity": "migration barrier in the easiest direction less the perfect crystal's, in eV", "methods_and_checks": ["r²SCAN forms and saddles in the DFT code, from a learned potential's search, with the other methods as single points on those structures, scaled to their own lattices. They're at 0 K, with one defect in a small periodic cell. Each migration barrier counts from the lowest state in its own cell, so an interface that binds the mover can have a higher one than the crystal and still carry more. A migration barrier leaves out the cost of forming the defect. Antisites weren't sought beside a guest, while one of the host's own defects stands for any small group that was found with that atom less or more. Guests weren't tried inside the liner or cap. This sort missed its lab check, of activation energies along wires' interfaces. Differences between liners or caps were off by 0.39 eV, or 128% of their measured size. Real liners and caps are often amorphous, and ours are crystals."], "members": [{"member": "H as an interstitial", "r²SCAN": 0.31, "PBEsol": 0.26, "RPBE": 0.29}, {"member": "B as an interstitial", "r²SCAN": 0.45, "PBEsol": 0.62, "RPBE": 0.41}, {"member": "C as an interstitial", "r²SCAN": 0.13, "PBEsol": 0.09, "RPBE": 0.23}, {"member": "N as an interstitial", "r²SCAN": -0.05, "PBEsol": 0.07, "RPBE": -0.02}, {"member": "O as an interstitial", "note": "For O as an interstitial, at the interface: the host can rebuild around it into a structure that is 0.11 eV lower in r²SCAN, at the relaxations' settings. That was set aside, so its forms here are only metastable, and a route through rebuilt ones might have a lower top. ", "r²SCAN": 0.16, "PBEsol": 0.03, "RPBE": 0.26}, {"member": "F as an interstitial", "note": "For F as an interstitial, at the interface: the host can rebuild around it into a structure that is 1.37 eV lower in r²SCAN, at the relaxations' settings. That was set aside, so its forms here are only metastable, and a route through rebuilt ones might have a lower top. For F as an interstitial, at the interface: its lowest form also has Ru of the clean cell over 0.7 Å from any site, as when the guest pushes an atom aside or takes its place, or the other material flexes.", "r²SCAN": 1.28, "PBEsol": 1.32, "RPBE": 1.25}, {"member": "the Al interstitial", "note": "In the perfect crystal its lowest form is Al on Ru and what that has displaced, which in r²SCAN is 0.44 eV under the lowest listed one with no antisite. For the Al interstitial, in the perfect crystal: its lowest form has an atom on another element's site, and might come apart. For the Al interstitial, in the perfect crystal: its route in any direction passes a form with an atom on another element's site, and such routes weren't sought systematically.", "r²SCAN": 1.3, "PBEsol": 1.44, "RPBE": 1.31}, {"member": "the Ru interstitial", "note": "For the Ru interstitial, at the interface: the host can rebuild around it into a structure that is 0.10 eV lower in r²SCAN, at the relaxations' settings. That was set aside, so its forms here are only metastable, and a route through rebuilt ones might have a lower top.", "r²SCAN": 1.42, "PBEsol": 1.27, "RPBE": 1.3}], "agreement": {"margin": 0.05, "all methods": {"on_each_member's_sign": {"agree": 6, "disagree": 0, "too_close_to_tell": 2}, "on_each_pair's_order": {"agree": 21, "disagree": 1, "too_close_to_tell": 6}}, "PBEsol against r²SCAN": {"on_each_member's_sign": {"agree": 6, "disagree": 0, "too_close_to_tell": 2}, "on_each_pair's_order": {"agree": 22, "disagree": 1, "too_close_to_tell": 5}, "mean_difference": 0.0125, "mean_absolute_difference_as_percent_of_the_mean_size": 16.5, "mean_absolute_difference_in_changes_between_members_as_percent_of_their_mean_size": 21.3}, "RPBE against r²SCAN": {"on_each_member's_sign": {"agree": 7, "disagree": 0, "too_close_to_tell": 1}, "on_each_pair's_order": {"agree": 23, "disagree": 0, "too_close_to_tell": 5}, "mean_difference": 0.00375, "mean_absolute_difference_as_percent_of_the_mean_size": 8.8, "mean_absolute_difference_in_changes_between_members_as_percent_of_their_mean_size": 12.5}}}, {"quantity": "activation energy of that mover's dilute flux in the easiest direction less the perfect crystal's, in eV (with the segregation energy counted)", "methods_and_checks": [{"for": ["H as an interstitial", "B as an interstitial", "C as an interstitial", "N as an interstitial", "O as an interstitial", "F as an interstitial", "the Ru interstitial"], "about": "r²SCAN forms and saddles in the DFT code, from a learned potential's search, with the other methods as single points on those structures, scaled to their own lattices. They're at 0 K, with one defect in a small periodic cell. Each migration barrier counts from the lowest state in its own cell, so an interface that binds the mover can have a higher one than the crystal and still carry more. A migration barrier leaves out the cost of forming the defect. Antisites weren't sought beside a guest, while one of the host's own defects stands for any small group that was found with that atom less or more. Guests weren't tried inside the liner or cap. This sort missed its lab check, of activation energies along wires' interfaces. Differences between liners or caps were off by 0.39 eV, or 128% of their measured size. Real liners and caps are often amorphous, and ours are crystals."}, {"for": ["the Al interstitial"], "about": "r²SCAN forms and saddles in the DFT code, from a learned potential's search, with the other methods as single points on those structures, scaled to their own lattices. They're at 0 K, with one defect in a small periodic cell. Each migration barrier counts from the lowest state in its own cell, so an interface that binds the mover can have a higher one than the crystal and still carry more. A migration barrier leaves out the cost of forming the defect. Antisites weren't sought beside a guest, while one of the host's own defects stands for any small group that was found with that atom less or more. Guests weren't tried inside the liner or cap. This sort missed its lab check, of activation energies along wires' interfaces. Differences between liners or caps were off by 0.39 eV, or 128% of their measured size. Real liners and caps are often amorphous, and ours are crystals. The perfect crystal's energy, from which a segregation energy counts, is corrected to a cell of 432 sites, by r²SCAN's change there, in every method. "}], "members": [{"member": "H as an interstitial", "r²SCAN": 0.04, "PBEsol": 0.02, "RPBE": 0.04}, {"member": "B as an interstitial", "r²SCAN": -0.37, "PBEsol": -0.61, "RPBE": -0.47}, {"member": "C as an interstitial", "r²SCAN": -0.14, "PBEsol": -0.24, "RPBE": -0.06}, {"member": "N as an interstitial", "r²SCAN": -0.24, "PBEsol": -0.18, "RPBE": -0.22}, {"member": "O as an interstitial", "note": "For O as an interstitial, at the interface: the host can rebuild around it into a structure that is 0.11 eV lower in r²SCAN, at the relaxations' settings. That was set aside, so its forms here are only metastable, and a route through rebuilt ones might have a lower top. ", "r²SCAN": -0.45, "PBEsol": -0.52, "RPBE": -0.37}, {"member": "F as an interstitial", "note": "For F as an interstitial, at the interface: the host can rebuild around it into a structure that is 1.37 eV lower in r²SCAN, at the relaxations' settings. That was set aside, so its forms here are only metastable, and a route through rebuilt ones might have a lower top. For F as an interstitial, at the interface: its lowest form also has Ru of the clean cell over 0.7 Å from any site, as when the guest pushes an atom aside or takes its place, or the other material flexes.", "r²SCAN": -0.43, "PBEsol": -0.57, "RPBE": -0.43}, {"member": "the Al interstitial", "note": "In the perfect crystal its lowest form is Al on Ru and what that has displaced, which in r²SCAN is 0.44 eV under the lowest listed one with no antisite. For the Al interstitial, in the perfect crystal: its lowest form has an atom on another element's site, and might come apart. For the Al interstitial, in the perfect crystal: its route in any direction passes a form with an atom on another element's site, and such routes weren't sought systematically.", "r²SCAN": -1.23, "PBEsol": -1.61, "RPBE": -1.36}, {"member": "the Ru interstitial", "note": "For the Ru interstitial, at the interface: the host can rebuild around it into a structure that is 0.10 eV lower in r²SCAN, at the relaxations' settings. That was set aside, so its forms here are only metastable, and a route through rebuilt ones might have a lower top.", "r²SCAN": 0.2, "PBEsol": -0.59, "RPBE": -0.14}], "agreement": {"margin": 0.05, "all methods": {"on_each_member's_sign": {"agree": 6, "disagree": 1, "too_close_to_tell": 1}, "on_each_pair's_order": {"agree": 18, "disagree": 6, "too_close_to_tell": 4}}, "PBEsol against r²SCAN": {"on_each_member's_sign": {"agree": 6, "disagree": 1, "too_close_to_tell": 1}, "on_each_pair's_order": {"agree": 18, "disagree": 6, "too_close_to_tell": 4}, "mean_difference": -0.21, "mean_absolute_difference_as_percent_of_the_mean_size": 58.1, "mean_absolute_difference_in_changes_between_members_as_percent_of_their_mean_size": 61.7}, "RPBE against r²SCAN": {"on_each_member's_sign": {"agree": 6, "disagree": 1, "too_close_to_tell": 1}, "on_each_pair's_order": {"agree": 23, "disagree": 3, "too_close_to_tell": 2}, "mean_difference": -0.0488, "mean_absolute_difference_as_percent_of_the_mean_size": 24.2, "mean_absolute_difference_in_changes_between_members_as_percent_of_their_mean_size": 32.3}}}]}